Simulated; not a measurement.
{"formula": "Y4Ni4In", "space_group": "C2/m", "property": "Bader charges", "method": {"name": "r²SCAN, with Bader's analysis of the density", "program": "our DFT code", "known_error": "In our tests on over 100 crystals, our DFT code's and VASP's mean charges of an element differed by 0.01 e in the median, and by about 0.3 e at most, in perchlorates, where our DFT code's match a calculation with all the electrons."}, "notes": ["Sites are numbered by element in the order of the structure's list, and are given only where an element's atoms differ by 0.05 e or more.", "A Bader charge is not an oxidation state: in a salt it's usually smaller, and in an alloy it also counts how the atoms share the space.", "Our own script averages the atoms' charges, and gives any maximum of the density on a bond between two like atoms of a non-metal or metalloid to those atoms.", "Electrons between the atoms, as in an electride, count as an atom's unless the density has a maximum there."], "structure": {"cell": {"a": 10.042, "b": 4.098, "c": 9.39, "beta": 110.37}, "sites": [["Y", "4i", 0.1062, 0, 0.3864], ["Y", "4i", 0.246, 0, 0.8381], ["Ni", "4i", 0.3971, 0, 0.3856], ["Ni", "4i", 0.4563, 0, 0.1626], ["In", "2a", 0, 0, 0]], "relaxed_in": "r²SCAN", "starting_structure": "a guess, made by putting other elements into a known structure and scaling its cell"}, "values": {"mean_charges_e": {"Y": 1.51, "Ni": -1.32, "In": -0.75}, "charges_of_unlike_sites_e": {"Ni1": -1.49, "Ni2": -1.16}, "mean_basin_volumes_Å3": {"Y": 16.9, "Ni": 21.9, "In": 25.9}}, "ground_state": {"method": "r²SCAN", "program": "our DFT code", "energy_above_hull_meV_per_atom": 50, "magnetic_order": "none"}, "run_times": {"this_property": ["Our DFT code, r²SCAN single point with Bader charges (9 atoms, 576 k-points): 16 s on 16 vCPUs (AMD EPYC)."]}}